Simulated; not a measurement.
{"material": "P-6m2 LiPd(10-11) on P-3m1 SrMg₂Sb₂(0001)", "family": "metals on semiconductors and insulators", "design": {"substrate": "SrMg2Sb2", "film": "LiPd", "fit": 1}, "method": "One abrupt interface between two stoichiometric slabs in vacuum, at 0 K, with the film strained to the substrate. Indices are on the axes of each space group's standard setting. Each crystal was relaxed beforehand in r²SCAN+rVV10 in VASP. The learned potential PET-MAD ranked its faces and endings, and with D3 chose the arrangement, and but for magnetic metals and some other magnets set the film's thinning and inner displacements and each slab's far face, which DFT holds as they are. r²SCAN+rVV10 in our DFT code (PAW, 480 eV, dipole correction) relaxed up to 6 Å on each side of the interface, and the same atoms of each slab alone, for up to three pairs of endings. The values are those of the pair with the highest work of separation less the cost of its two cuts, which is the potential's less what the bare slabs gain in DFT. Band edges are those of the unstrained bulk crystals in HSE06, plus any spin–orbit shift from r²SCAN in VASP, lined up by the atoms' potentials in each slab's middle, and followed to the interface along any field there.", "check_against_measurements": {"summary": "The barriers were compared with published measurements on 249 pairs, whatever face was measured and with a pair's two barriers related by its measured gap, and were 0.45 eV off for electrons and 0.53 for holes (root mean square), with the largest misses on wide gaps. Their differences between two substrates under one metal beat predicting none, though for electrons only narrowly without the gaps of over 5 eV, but those between two metals on one substrate didn't: they were 0.44 eV off against 0.38, though 70% of those measured at 0.2 eV or more had the right sign. The works were compared with those of 62 pairs, mostly from liquid drops on ceramics or glass and then raised by 28% (the median by which the solid metals' calculated surface energies exceed their liquids' measured surface tensions), and were 0.76 J/m² too high on average, most of all on nitrides, SiC and diamond, and their differences were worse than predicting none (1.04 against 0.54 J/m²). The dipole is unchecked. Where two metals' barriers were calculated to differ by 0.65 eV or more, the measured difference was typically a third of that, so a ranking of metals is the calculation's, and may not hold in real contacts. The 25 electron barriers that were calculated at 0.6 eV or less, with 1.5 eV or more for holes, were 0.5 eV too low on average. About a fifth of the library was added after this comparison: most of its magnets, ordered alloys and semimetals, every crystal of over 24 atoms, and those with Pr, Nd or a noble gas. Eleven electron barriers with those metals, seven of them Cr's, were then 0.77 eV off, or 0.43 without Cr on BN, which was 2.2 eV too low. Three more were stopped unfinished.", "properties": {"electron barrier": {"bar": "missed, with an error in a change of substrate of 0.63 eV, against a bar of 0.40 and 1.31 for predicting no change", "least_change_taken_as_resolved": "0.65 eV"}, "hole barrier": {"bar": "missed, with an error in a change of substrate of 0.80 eV, against a bar of 0.40 and 1.71 for predicting no change", "least_change_taken_as_resolved": "0.8 eV"}}, "failed": {"a barrier's change between two metals on one substrate": "an error of 0.44 eV, against a bar of 0.40 and 0.38 for predicting no change", "work of separation": "an error in a change of 1.04 J/m², against a bar of 0.45 and 0.54 for predicting no change"}}, "known_limit": "Against measurements of liquid metals on crystals with a gap, this method's works of separation did worse than predicting no change. They are those of ideal, clean faces, and can be many times the measured ones, above all on diamond, SiC and nitrides.", "warnings": ["Nothing tests how far the two crystals would react in time, or whether this interface could be grown. Other faces, endings or oxygen contents can give very different values."], "caution": "Some of these results are doubtful; see the notes after them.", "substrate": {"formula": "SrMg2Sb2", "space_group": "P-3m1", "lattice_lengths_A": [4.714, 4.714, 7.824], "face": "(0001)", "cells_in_the_ending": 1, "outer_planes_before_relaxing": "Mg, Sb at 0.9 Å, Sr at 2.9 Å", "on_the_relaxed_bare_face": "each element's outermost atom lies at a depth of 0.0 Å for Mg, 0.6 Å for Sb and 2.7 Å for Sr", "hse06_gap_eV": 1.29, "r2scan_rvv10_gap_without_spin_orbit_coupling_eV": 1.3, "spin_orbit_coupling_included": true, "bare_ionisation_energy_eV": 4.08, "bare_electron_affinity_eV": 2.78}, "film": {"formula": "LiPd", "space_group": "P-6m2", "lattice_lengths_A": [2.76, 2.76, 4.127], "face": "(10-11)", "cells_in_the_ending": 1, "outer_planes_before_relaxing": "Li, Pd at 0.3 Å, Li at 2.1 Å, Pd at 2.4 Å", "on_the_relaxed_bare_face": "each element's outermost atom lies at a depth of 0.0 Å for Li and 0.6 Å for Pd", "note": "The lattice lengths are the unstrained crystal's, and the bare levels the strained film's.", "bare_work_function_eV": 3.7}, "fit": "6 cells of LiPd(10-11) on 4 of SrMg₂Sb₂(0001), with [1-210] along [1-100], in 77.0 Å² and 132 atoms; the film is strained by −1.2% and −1.4% in the plane and +1.4% along its normal", "values": {"electron_barrier_eV": 0.32, "hole_barrier_eV": 0.98, "work_of_separation_J_per_m2": 1.41, "shortest_distance_across_A": 2.53, "interface_dipole_eV": 0.6}, "standard_errors": {}, "definitions": {"electron_barrier_eV": "The substrate's conduction edge less the Fermi level.", "hole_barrier_eV": "The Fermi level less the substrate's valence edge.", "work_of_separation_J_per_m2": "The energy to part the interface into two relaxed slabs, with the film still strained.", "shortest_distance_across_A": "The shortest distance between an atom of the substrate and one of the film.", "interface_dipole_eV": "How far joining raises the film's levels against the substrate's, from where a common vacuum level puts them."}, "search": ["the learned potential PET-MAD, with D3's dispersion, relaxed 32 placings, and has a work of separation of 1.67 J/m² for this one", "SrMg₂Sb₂ ends, before relaxing and in one cell of its face, in Mg, Sb at 0.9 Å, Sr at 2.9 Å", "LiPd ends, before relaxing and in one cell of its face, in Li, Pd at 0.3 Å, Li at 2.1 Å, Pd at 2.4 Å"], "other_endings": [], "bonding": "shortest distance across 2.53 Å (Pd–Mg, the film's atom first); contacts within 1.17 times their covalent radii and 0.7 Å of both atoms' shortest: Pd–Mg 9.1 per nm² at 2.53–2.77 Å, Li–Mg 16.9 per nm² at 2.69–3.09 Å, Pd–Sb 2.6 per nm² at 2.80–2.83 Å, Li–Sb 10.4 per nm² at 2.82–3.04 Å, Li–Sr 1.3 per nm² at 3.29 Å", "structure": {"cell_A": [[0.0, 8.164, 0.0], [-9.427, 0.0, 0.0], [0.0, 0.0, 48.0]], "symbols": "Mg Sb Sr Sb Mg Mg Sb Sr Sb Mg Mg Sb Sr Sb Mg Mg Sb Sr Sb Mg Mg Sb Sr Sb Mg Mg Sb Sr Sb Mg Mg Sb Sr Sb Mg Mg Sb Sr Sb Mg Mg Sb Sr Sb Mg Mg Sb Sr Sb Mg Mg Sb Sr Sb Mg Mg Sb Sr Sb Mg Pd Li Pd Li Pd Li Pd Li Pd Li Pd Li Pd Li Pd Li Pd Li Pd Li Pd Li Pd Li Pd Li Pd Li Pd Li Pd Li Pd Li Pd Li Pd Li Pd Li Pd Li Pd Li Pd Li Pd Li Pd Li Pd Li Pd Li Pd Li Pd Li Pd Li Pd Li Pd Li Pd Li Pd Li Pd Li Pd Li", "substrate_atoms": 60, "positions_from_the_learned_potential_A": [[-2.36, 1.36, 7.21], [-4.72, 2.72, 7.77], [-4.71, 0.0, 9.87], [-2.36, 1.36, 11.86], [-4.71, 2.72, 12.76], [-2.36, 1.36, 14.76], [-4.71, 2.72, 15.66], [-4.71, 0.0, 17.67], [-2.36, 1.36, 19.69], [-4.71, 2.72, 20.58], [-2.36, 1.36, 22.59], [-4.71, 2.72, 23.48], [-4.69, 8.15, 25.5], [-2.49, 1.07, 28.04], [-4.82, 2.66, 28.11], [-4.72, 5.45, 7.21], [-7.07, 6.81, 7.77], [-7.07, 4.08, 9.87], [-4.71, 5.44, 11.86], [-7.07, 6.8, 12.76], [-4.71, 5.44, 14.76], [-7.07, 6.8, 15.66], [-7.07, 4.08, 17.67], [-4.71, 5.44, 19.69], [-7.07, 6.8, 20.58], [-4.71, 5.44, 22.59], [-7.07, 6.8, 23.48], [-7.06, 4.05, 25.32], [-4.75, 5.41, 27.37], [-7.03, 6.99, 28.27], [-7.07, 1.36, 7.21], [-0.0, 2.72, 7.77], [-9.42, 0.0, 9.87], [-7.07, 1.36, 11.86], [-0.0, 2.72, 12.76], [-7.07, 1.36, 14.76], [-0.0, 2.72, 15.66], [0.0, 0.0, 17.67], [-7.07, 1.36, 19.69], [-0.0, 2.72, 20.58], [-7.07, 1.36, 22.59], [-0.0, 2.72, 23.48], [-0.08, 0.1, 25.56], [-7.39, 1.58, 27.84], [-0.45, 3.13, 28.67], [-0.0, 5.45, 7.21], [-2.36, 6.81, 7.77], [-2.35, 4.08, 9.87], [-9.43, 5.44, 11.86], [-2.36, 6.8, 12.76], [-9.43, 5.44, 14.76], [-2.36, 6.8, 15.66], [-2.36, 4.08, 17.67], [-9.43, 5.44, 19.69], [-2.36, 6.8, 20.58], [-9.43, 5.44, 22.59], [-2.36, 6.8, 23.48], [-2.35, 4.06, 25.41], [-9.27, 5.47, 27.21], [-2.21, 6.23, 28.38], [-0.42, 1.9, 40.77], [-2.93, 1.89, 40.79], [-1.67, 3.26, 38.78], [-4.17, 3.25, 38.54], [-2.87, 1.89, 36.71], [-0.7, 3.25, 36.43], [-4.08, 3.25, 34.67], [-1.89, 1.91, 34.36], [-0.59, 3.26, 32.59], [-3.15, 3.25, 32.28], [-1.71, 1.92, 30.55], [-7.15, 4.31, 28.59], [-5.14, 3.26, 40.77], [-7.64, 3.25, 40.79], [-6.39, 4.62, 38.78], [-8.88, 4.61, 38.54], [-7.59, 3.25, 36.71], [-5.41, 4.61, 36.43], [-8.8, 4.62, 34.64], [-6.64, 3.25, 34.33], [-5.29, 4.57, 32.58], [-7.89, 4.54, 32.18], [-6.26, 3.14, 30.47], [-4.24, 4.64, 30.11], [-0.42, 7.34, 40.77], [-2.93, 7.34, 40.79], [-1.67, 0.53, 38.78], [-4.17, 0.53, 38.54], [-2.87, 7.34, 36.71], [-0.7, 0.53, 36.43], [-4.1, 0.52, 34.68], [-1.9, 7.31, 34.38], [-0.54, 0.54, 32.6], [-3.07, 0.46, 32.46], [-1.89, 7.39, 30.61], [-9.15, 0.48, 29.88], [-5.14, 0.53, 40.77], [-7.64, 0.53, 40.79], [-6.39, 1.9, 38.78], [-8.88, 1.89, 38.54], [-7.59, 0.53, 36.71], [-5.41, 1.89, 36.43], [-8.78, 1.9, 34.64], [-6.64, 0.51, 34.3], [-5.29, 1.85, 32.63], [-7.89, 1.89, 32.08], [-6.51, 0.48, 30.31], [-4.15, 1.48, 30.46], [-0.42, 4.62, 40.77], [-2.93, 4.61, 40.79], [-1.67, 5.98, 38.78], [-4.17, 5.97, 38.54], [-2.87, 4.61, 36.71], [-0.7, 5.97, 36.43], [-4.1, 5.98, 34.63], [-1.92, 4.61, 34.34], [-0.6, 6.0, 32.59], [-3.17, 5.97, 32.26], [-1.76, 4.63, 30.55], [-9.09, 5.81, 30.09], [-5.14, 5.98, 40.77], [-7.64, 5.97, 40.79], [-6.39, 7.34, 38.78], [-8.88, 7.33, 38.54], [-7.59, 5.98, 36.71], [-5.41, 7.33, 36.43], [-8.79, 7.34, 34.66], [-6.63, 5.97, 34.28], [-5.27, 7.35, 32.47], [-7.86, 7.32, 32.18], [-6.5, 5.88, 30.56], [-4.43, 7.22, 29.75]], "relaxed_positions_A": [[-2.36, 1.36, 7.21], [-4.72, 2.72, 7.77], [-4.71, 0.0, 9.87], [-2.36, 1.36, 11.86], [-4.71, 2.72, 12.76], [-2.36, 1.36, 14.76], [-4.71, 2.72, 15.66], [-4.71, 0.0, 17.67], [-2.36, 1.36, 19.69], [-4.71, 2.72, 20.58], [-2.36, 1.36, 22.59], [-4.71, 2.72, 23.48], [-4.7, 8.17, 25.53], [-2.42, 1.14, 28.0], [-4.78, 2.7, 28.17], [-4.72, 5.45, 7.21], [-7.07, 6.81, 7.77], [-7.07, 4.08, 9.87], [-4.71, 5.44, 11.86], [-7.07, 6.8, 12.76], [-4.71, 5.44, 14.76], [-7.07, 6.8, 15.66], [-7.07, 4.08, 17.67], [-4.71, 5.44, 19.69], [-7.07, 6.8, 20.58], [-4.71, 5.44, 22.59], [-7.07, 6.8, 23.48], [-7.05, 4.06, 25.33], [-4.75, 5.43, 27.35], [-7.04, 6.98, 28.3], [-7.07, 1.36, 7.21], [-0.0, 2.72, 7.77], [-9.42, 0.0, 9.87], [-7.07, 1.36, 11.86], [0.0, 2.72, 12.76], [-7.07, 1.36, 14.76], [0.0, 2.72, 15.66], [0.0, 0.0, 17.67], [-7.07, 1.36, 19.69], [0.0, 2.72, 20.58], [-7.07, 1.36, 22.59], [0.0, 2.72, 23.48], [-0.07, 0.09, 25.56], [-7.31, 1.57, 27.8], [-0.38, 3.14, 28.74], [-0.0, 5.45, 7.21], [-2.36, 6.81, 7.77], [-2.35, 4.08, 9.87], [-9.43, 5.44, 11.86], [-2.36, 6.8, 12.76], [-9.43, 5.44, 14.76], [-2.36, 6.8, 15.66], [-2.36, 4.08, 17.67], [-9.43, 5.44, 19.69], [-2.36, 6.8, 20.58], [-9.43, 5.44, 22.59], [-2.36, 6.8, 23.48], [-2.34, 4.05, 25.45], [-9.27, 5.46, 27.2], [-2.2, 6.26, 28.43], [-0.48, 1.88, 40.88], [-2.99, 1.88, 40.9], [-1.73, 3.24, 38.89], [-4.23, 3.24, 38.64], [-2.93, 1.88, 36.82], [-0.76, 3.23, 36.54], [-4.14, 3.24, 34.74], [-1.94, 1.9, 34.45], [-0.6, 3.23, 32.66], [-3.15, 3.25, 32.29], [-1.67, 1.9, 30.58], [-7.12, 4.3, 28.61], [-5.2, 3.24, 40.88], [-7.7, 3.24, 40.9], [-6.45, 4.6, 38.89], [-8.94, 4.6, 38.64], [-7.64, 3.24, 36.82], [-5.47, 4.6, 36.54], [-8.84, 4.61, 34.72], [-6.69, 3.23, 34.4], [-5.31, 4.57, 32.64], [-7.92, 4.53, 32.18], [-6.17, 3.15, 30.5], [-4.19, 4.69, 30.12], [-0.48, 7.32, 40.88], [-2.99, 7.32, 40.9], [-1.73, 0.52, 38.89], [-4.23, 0.51, 38.64], [-2.93, 7.32, 36.82], [-0.76, 0.51, 36.54], [-4.14, 0.5, 34.77], [-1.93, 7.3, 34.46], [-0.56, 0.54, 32.68], [-3.1, 0.47, 32.51], [-1.92, 7.38, 30.68], [-9.15, 0.43, 29.85], [-5.2, 0.52, 40.88], [-7.7, 0.52, 40.9], [-6.45, 1.88, 38.89], [-8.94, 1.87, 38.64], [-7.64, 0.52, 36.82], [-5.47, 1.87, 36.54], [-8.82, 1.89, 34.72], [-6.68, 0.5, 34.38], [-5.3, 1.85, 32.69], [-7.9, 1.89, 32.05], [-6.52, 0.5, 30.31], [-4.12, 1.48, 30.48], [-0.48, 4.6, 40.88], [-2.99, 4.6, 40.9], [-1.73, 5.96, 38.89], [-4.23, 5.96, 38.64], [-2.93, 4.6, 36.82], [-0.76, 5.96, 36.54], [-4.15, 5.96, 34.7], [-1.96, 4.6, 34.42], [-0.61, 5.99, 32.68], [-3.19, 5.96, 32.3], [-1.72, 4.63, 30.61], [-9.07, 5.82, 30.08], [-5.2, 5.96, 40.88], [-7.7, 5.96, 40.9], [-6.45, 7.32, 38.89], [-8.94, 7.32, 38.64], [-7.64, 5.96, 36.82], [-5.47, 7.32, 36.54], [-8.83, 7.32, 34.74], [-6.68, 5.96, 34.36], [-5.3, 7.34, 32.57], [-7.87, 7.32, 32.2], [-6.51, 5.89, 30.61], [-4.44, 7.24, 29.78]], "largest_force_eV_per_A": 0.016}, "notes_on_the_results": {"warnings": ["The joined cell has rearranged, moving an atom of Li in LiPd by 2.8 Å, and another search could end elsewhere.", "The crystals have begun to react or mix, and the values include that. These atoms have lost at least half of their shortest bonds to their own crystal, and are bonded to the other: 1 Li of LiPd (from Pd to Mg)."]}, "run_times": ["structure search with the learned potential PET-MAD and D3 (132 atoms): 182 s on 16 vCPUs (Intel Xeon).", "r²SCAN+rVV10 potentials and edges of a bulk crystal in our DFT code (5 atoms): 6 s on 16 vCPUs (AMD EPYC).", "HSE06 band edges of a bulk crystal in our DFT code (5 atoms): 12 s on 16 vCPUs (AMD EPYC).", "r²SCAN+rVV10 relaxation of a slab in our DFT code, 3 runs (60 to 132 atoms): 39 to 202 s each on 16 vCPUs (AMD EPYC).", "r²SCAN+rVV10 single point of a slab in our DFT code, 3 runs (60 to 132 atoms): 70 to 242 s each on 16 vCPUs (AMD EPYC, Intel Xeon)."]}